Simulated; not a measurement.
{"formula": "ZrO(SO4)", "space_group": "Pnma", "property": "phonon spectrum", "method": {"name": "harmonic phonons by finite displacements in r²SCAN", "program": "Our DFT code for the forces and phonopy 4.13 for the interpolation, with our own scripts for the force constants and sums", "known_error": "In our tests of r²SCAN, 11 of 136 crystals with a measured structure had an imaginary mode, and in 7 crystals whose lowest mode was at 20i to 73i cm⁻¹, VASP's lay within 9 cm⁻¹ of it."}, "notes": ["The force constants are from frozen waves at 8 distinct wavevectors, on a superlattice that is at least 11 Å across.", "The LO–TO splitting is from Born charges and ε∞ found by perturbation theory in our DFT code with r²SCAN.", "The optical frequencies at Γ are without the shift of the longitudinal modes.", "The zone's boundary is listed only where a wave doubles the cell.", "The dispersion's lines are in the reciprocal axes of the conventional cell, and run from Γ up to the wave that doubles the primitive cell. A point with * is interpolated, which is least sure for the lowest branches, and can make a real mode imaginary. At ζ = 0 the longitudinal modes have their shift for that direction.", "A negative frequency is an imaginary one.", "Wavevectors q are in the reciprocal axes of the conventional cell.", "The remaining notes are on the crystal's structure and ground state.", "The gap in r²SCAN is typically 20 to 30% too narrow, by our tests."], "caution": "Some of these results are doubtful; see the notes after them.", "structure": {"cell": {"a": 11.675, "b": 5.563, "c": 6.964}, "sites": [["Zr", "4c", 0.0607, 0.25, 0.1618], ["S", "4c", 0.3462, 0.25, 0.9733], ["O", "4a", 0, 0, 0], ["O", "4c", 0.2253, 0.25, 0.0348], ["O", "4c", 0.4182, 0.25, 0.1476], ["O", "8d", 0.1318, 0.532, 0.3618]], "relaxed_in": "r²SCAN", "starting_structure": "a guess, made by putting other elements into another crystal's structure, and relaxing or resizing it with learned potentials"}, "values": {"has_imaginary_modes": true, "most_imaginary_frequency_cm-1": -60, "most_imaginary_at": "q = (1/2, 0, 1/2)", "highest_frequency_cm-1": 1277, "optical_frequencies_at_gamma_cm-1": [-55, -40, 15, 23, 45, 73, 80, 81, 92, 102, 104, 115, 122, 127, 145, 149, 152, 159, 160, 168, 173, 176, 177, 177, 197, 204, 209, 211, 224, 231, 238, 251, 258, 279, 288, 308, 310, 323, 327, 336, 338, 411, 417, 424, 425, 428, 431, 434, 437, 593, 597, 607, 609, 612, 612, 614, 614, 615, 618, 626, 634, 634, 634, 856, 866, 1083, 1084, 1091, 1091, 1093, 1102, 1105, 1108, 1111, 1151, 1155, 1157, 1161, 1193, 1222, 1261], "highest_longitudinal_frequency_at_gamma_cm-1": 1276, "frequencies_at_zone_boundary_cm-1": {"q = (1/2, 0, 1/2)": [-60, -60, -8, -8, 33, 33, 79, 79, 82, 82, 86, 86, 98, 98, 130, 130, 140, 140, 154, 154, 165, 165, 165, 165, 167, 167, 197, 197, 205, 205, 215, 215, 240, 240, 247, 247, 273, 273, 311, 311, 343, 343, 350, 350, 415, 415, 423, 423, 431, 431, 434, 434, 595, 595, 611, 611, 611, 611, 614, 614, 614, 614, 630, 630, 637, 637, 904, 904, 1084, 1084, 1089, 1089, 1097, 1097, 1108, 1108, 1155, 1155, 1157, 1157, 1170, 1170, 1274, 1274], "q = (0, 0, 1/2)": [-57, -57, 25, 25, 36, 36, 67, 67, 79, 79, 92, 92, 101, 101, 124, 124, 142, 142, 144, 144, 160, 160, 165, 165, 186, 186, 192, 192, 196, 196, 214, 214, 227, 227, 251, 251, 291, 291, 311, 311, 338, 338, 354, 354, 414, 414, 423, 423, 431, 431, 434, 434, 595, 595, 608, 608, 611, 611, 614, 614, 616, 616, 630, 630, 638, 638, 903, 903, 1083, 1083, 1090, 1090, 1101, 1101, 1105, 1105, 1155, 1155, 1157, 1157, 1169, 1169, 1274, 1274], "q = (1/2, 0, 0)": [-50, -50, 38, 38, 45, 45, 56, 56, 64, 64, 80, 80, 107, 107, 111, 111, 144, 144, 146, 146, 156, 156, 161, 161, 174, 174, 204, 204, 211, 211, 212, 212, 229, 229, 255, 255, 309, 309, 317, 317, 329, 329, 355, 355, 414, 414, 424, 424, 431, 431, 434, 434, 595, 595, 610, 610, 611, 611, 614, 614, 615, 615, 629, 629, 636, 636, 873, 873, 1084, 1084, 1098, 1098, 1102, 1102, 1108, 1108, 1152, 1152, 1160, 1160, 1196, 1196, 1262, 1262], "q = (0, 1/2, 1/2)": [4, 4, 64, 64, 67, 67, 81, 81, 93, 93, 97, 97, 114, 114, 132, 132, 146, 146, 160, 160, 161, 161, 180, 180, 181, 181, 204, 204, 217, 217, 231, 231, 240, 240, 252, 252, 257, 257, 264, 264, 335, 335, 344, 344, 419, 419, 420, 420, 431, 431, 431, 431, 610, 610, 611, 611, 614, 614, 622, 622, 627, 627, 636, 636, 783, 783, 795, 795, 1083, 1083, 1093, 1093, 1097, 1097, 1107, 1107, 1125, 1125, 1126, 1126, 1241, 1241, 1248, 1248], "q = (1/2, 1/2, 0)": [12, 12, 12, 12, 87, 87, 87, 87, 105, 105, 105, 105, 132, 132, 132, 132, 154, 154, 154, 154, 169, 169, 169, 169, 199, 199, 199, 199, 210, 210, 210, 210, 249, 249, 249, 249, 262, 262, 262, 262, 342, 342, 342, 342, 419, 419, 419, 419, 433, 433, 433, 433, 611, 611, 611, 611, 617, 617, 617, 617, 632, 632, 632, 632, 797, 797, 797, 797, 1088, 1088, 1088, 1088, 1103, 1103, 1103, 1103, 1122, 1122, 1122, 1122, 1250, 1250, 1250, 1250], "q = (0, 1/2, 0)": [22, 22, 43, 43, 79, 79, 88, 88, 104, 104, 117, 117, 132, 132, 134, 134, 145, 145, 154, 154, 164, 164, 164, 164, 187, 187, 189, 189, 216, 216, 233, 233, 239, 239, 248, 248, 260, 260, 272, 272, 338, 338, 343, 343, 415, 415, 424, 424, 431, 431, 435, 435, 610, 610, 611, 611, 616, 616, 618, 618, 631, 631, 632, 632, 782, 782, 814, 814, 1082, 1082, 1092, 1092, 1098, 1098, 1108, 1108, 1120, 1120, 1124, 1124, 1249, 1249, 1250, 1250], "q = (1/2, 1/2, 1/2)": [50, 50, 50, 50, 76, 76, 76, 76, 95, 95, 95, 95, 119, 119, 119, 119, 151, 151, 151, 151, 169, 169, 169, 169, 199, 199, 199, 199, 225, 225, 225, 225, 243, 243, 243, 243, 264, 264, 264, 264, 338, 338, 338, 338, 420, 420, 420, 420, 431, 431, 431, 431, 609, 609, 609, 609, 619, 619, 619, 619, 632, 632, 632, 632, 789, 789, 789, 789, 1087, 1087, 1087, 1087, 1103, 1103, 1103, 1103, 1125, 1125, 1125, 1125, 1245, 1245, 1245, 1245]}, "dispersion_cm-1": {"(ζ, 0, 0)": {"ζ = 0": [-55, -40, 0, 0, 0, 15, 23, 45, 73, 81, 81, 92, 102, 104, 115, 122, 127, 145, 150, 152, 159, 160, 168, 173, 176, 177, 177, 197, 204, 209, 211, 224, 231, 238, 258, 279, 288, 308, 310, 322, 327, 336, 338, 368, 411, 417, 424, 427, 428, 431, 434, 437, 593, 597, 607, 609, 612, 613, 614, 614, 615, 618, 626, 634, 634, 634, 866, 880, 1084, 1091, 1091, 1093, 1102, 1105, 1108, 1111, 1151, 1155, 1157, 1161, 1193, 1199, 1261, 1263], "ζ = 1/4*": [-54, -44, 15, 22, 35, 39, 44, 54, 71, 71, 80, 84, 91, 104, 118, 123, 135, 142, 148, 152, 156, 160, 166, 171, 173, 176, 184, 199, 207, 210, 212, 216, 233, 244, 253, 259, 307, 308, 309, 321, 327, 333, 344, 365, 412, 416, 424, 426, 430, 432, 433, 436, 594, 596, 608, 609, 611, 613, 614, 615, 615, 616, 626, 632, 635, 636, 868, 878, 1084, 1087, 1094, 1096, 1101, 1105, 1108, 1110, 1151, 1154, 1158, 1161, 1194, 1198, 1261, 1262], "ζ = 1/2": [-50, -50, 38, 38, 45, 45, 56, 56, 64, 64, 80, 80, 107, 107, 111, 111, 144, 144, 146, 146, 156, 156, 161, 161, 174, 174, 204, 204, 211, 211, 212, 212, 229, 229, 255, 255, 309, 309, 317, 317, 329, 329, 355, 355, 414, 414, 424, 424, 431, 431, 434, 434, 595, 595, 610, 610, 611, 611, 614, 614, 615, 615, 629, 629, 636, 636, 873, 873, 1084, 1084, 1098, 1098, 1102, 1102, 1108, 1108, 1152, 1152, 1160, 1160, 1196, 1196, 1262, 1262]}, "(0, ζ, 0)": {"ζ = 0": [-55, -40, 0, 0, 0, 15, 23, 45, 73, 80, 81, 92, 102, 104, 115, 122, 127, 145, 149, 153, 159, 160, 173, 176, 177, 177, 197, 204, 209, 211, 224, 231, 238, 251, 254, 258, 279, 288, 308, 310, 323, 327, 336, 338, 411, 417, 424, 425, 428, 431, 434, 437, 593, 607, 609, 612, 612, 614, 614, 615, 618, 626, 634, 634, 634, 768, 856, 866, 1083, 1084, 1091, 1091, 1093, 1102, 1105, 1108, 1111, 1155, 1157, 1161, 1193, 1222, 1259, 1261], "ζ = 1/4*": [-31, -20, 46, 48, 54, 58, 69, 77, 92, 97, 98, 103, 108, 114, 116, 120, 128, 139, 148, 163, 170, 175, 178, 179, 189, 191, 192, 194, 203, 210, 223, 224, 232, 236, 247, 257, 269, 274, 290, 295, 328, 333, 336, 352, 412, 420, 423, 424, 429, 430, 433, 437, 604, 608, 611, 612, 615, 615, 618, 620, 628, 633, 633, 633, 678, 782, 842, 844, 1082, 1083, 1091, 1092, 1094, 1095, 1103, 1110, 1112, 1134, 1145, 1146, 1229, 1234, 1253, 1257], "ζ = 1/2": [22, 22, 43, 43, 79, 79, 88, 88, 104, 104, 117, 117, 132, 132, 134, 134, 145, 145, 154, 154, 164, 164, 164, 164, 187, 187, 189, 189, 216, 216, 233, 233, 239, 239, 248, 248, 260, 260, 272, 272, 338, 338, 343, 343, 415, 415, 424, 424, 431, 431, 435, 435, 610, 610, 611, 611, 616, 616, 618, 618, 631, 631, 632, 632, 782, 782, 814, 814, 1082, 1082, 1092, 1092, 1098, 1098, 1108, 1108, 1120, 1120, 1124, 1124, 1249, 1249, 1250, 1250]}, "(0, 0, ζ)": {"ζ = 0": [-55, -40, 0, 0, 0, 15, 23, 45, 73, 80, 81, 92, 102, 104, 115, 122, 127, 147, 149, 152, 159, 160, 168, 173, 176, 177, 185, 197, 204, 209, 211, 231, 238, 251, 255, 258, 279, 308, 310, 323, 327, 333, 338, 353, 411, 417, 425, 425, 428, 431, 434, 437, 593, 597, 607, 609, 612, 612, 614, 614, 615, 618, 626, 634, 634, 634, 856, 937, 1083, 1084, 1091, 1093, 1099, 1105, 1108, 1111, 1128, 1151, 1155, 1157, 1161, 1222, 1261, 1276], "ζ = 1/4*": [-54, -52, -43, -28, 40, 50, 71, 75, 77, 79, 82, 87, 93, 106, 113, 116, 135, 135, 141, 147, 161, 166, 168, 169, 177, 187, 190, 202, 203, 204, 209, 227, 232, 241, 252, 259, 263, 309, 310, 318, 333, 337, 345, 354, 412, 416, 423, 424, 429, 432, 433, 436, 594, 596, 607, 610, 611, 613, 613, 615, 615, 617, 627, 628, 637, 640, 874, 927, 1083, 1083, 1090, 1092, 1096, 1104, 1106, 1108, 1146, 1152, 1155, 1156, 1160, 1201, 1266, 1277], "ζ = 5/12*": [-59, -54, -28, 16, 46, 49, 67, 70, 79, 79, 81, 98, 99, 110, 120, 124, 132, 138, 147, 147, 154, 164, 164, 170, 186, 186, 192, 195, 195, 198, 214, 217, 224, 231, 250, 253, 280, 302, 311, 311, 338, 338, 352, 355, 414, 415, 423, 423, 430, 431, 434, 435, 594, 595, 608, 609, 611, 612, 614, 614, 616, 616, 629, 629, 637, 639, 894, 912, 1083, 1083, 1089, 1091, 1099, 1102, 1105, 1105, 1154, 1155, 1157, 1158, 1161, 1179, 1272, 1276], "ζ = 1/2": [-57, -57, 25, 25, 36, 36, 67, 67, 79, 79, 92, 92, 101, 101, 124, 124, 142, 142, 144, 144, 160, 160, 165, 165, 186, 186, 192, 192, 196, 196, 214, 214, 227, 227, 251, 251, 291, 291, 311, 311, 338, 338, 354, 354, 414, 414, 423, 423, 431, 431, 434, 434, 595, 595, 608, 608, 611, 611, 614, 614, 616, 616, 630, 630, 638, 638, 903, 903, 1083, 1083, 1090, 1090, 1101, 1101, 1105, 1105, 1155, 1155, 1157, 1157, 1169, 1169, 1274, 1274]}}, "density_of_states": {"bin_width_cm-1": 100, "percent_of_modes": [11, 19, 14, 6, 10, 0, 15, 1, 2, 0, 7, 8, 4], "percent_imaginary": 2.3}, "mean_frequency_cm-1": null, "zero_point_energy_meV_per_atom": null, "vibrational_entropy_J_per_K_mol_atoms": null, "isochoric_heat_capacity_J_per_K_mol_atoms": null}, "ground_state": {"method": "r²SCAN", "program": "our DFT code", "energy_above_hull_meV_per_atom": 4, "magnetic_order": "none"}, "notes_on_the_results": {"notes": ["There are imaginary modes at 4 of the 8 wavevectors that were calculated. The lowest calculated mode is 60i cm⁻¹ at q = (1/2, 0, 1/2). It has 99% of its kinetic energy on O. O moves furthest. So the crystal would distort at 0 K, unless zero-point motion prevents it. Heat can make such a structure stable, which harmonic phonons can't show.", "The sums over the modes don't count as values, since they need every mode to be real. With every imaginary mode, which is 2.3% of all, taken as a real one of the same size, the sums over the zone give a mean frequency of 474 cm⁻¹, a zero-point energy of 88.1 meV per atom, and at 298 K an entropy of 20.5 and a heat capacity of 16.7 J/(K·mol of atoms). The lowest gap in the spectrum runs from 368 to 411 cm⁻¹."]}, "run_times": {"this_property": ["Our DFT code, r²SCAN single point (28 atoms, 32 k-points): 21 s on 4 vCPUs (AMD EPYC).", "Our DFT code, r²SCAN single point, 112 runs: from 9 s (28 atoms, 32 k-points) to 30 s (56 atoms, 16 k-points) on 16 vCPUs, summing to 32 min.", "Our DFT code, r²SCAN DFPT permittivity and Born charges with their ground state (28 atoms, 24 k-points, further k-points of its own for the field's response): 24 s on 16 vCPUs (AMD EPYC).", "phonopy, phonon spectrum and thermal properties from given force constants (28 atoms): 8 s on 4 vCPUs (AMD EPYC).", "phonopy, phonon density of states from given force constants (28 atoms): 4 s on 4 vCPUs (AMD EPYC).", "phonopy, phonon dispersion from given force constants (28 atoms): 3 s on 4 vCPUs (AMD EPYC).", "Together these used 8.6 vCPU-hours."]}}